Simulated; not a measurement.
{"capacitor": "A film of polar (Pca2₁) Hf₀.₅Zr₀.₅O₂ (001), 8 cation planes thick, at the polar bulk's lattice, between Co-ended CoSi₂(001) electrodes", "model": "It's a periodic stack at 0 K, which starts as one domain with abrupt, coherent interfaces, though the search may move their outermost anions. One slab of the electrode joins the film's top to the next image's bottom, which shorts the capacitor. The cell's area is 26.4 Å², each plane has 2 of the film's cations, and the electrodes are strained onto it. The alloy is one ordered arrangement, with the same composition in every layer, so its gap can differ from a random alloy's. Unless a change is named, the film starts stoichiometric, with each face ending in half of a plane of O, one for each outermost cation. Polarisation is counted from the cubic fluorite's, with every O kept between its two planes of cations.", "method": "Plane-wave PAW DFT in VASP 6.6.1 at 520 eV, with 6 irreducible k-points, Gaussian smearing of 0.15 eV and no spin. For each face the learned potential PET-MAD proposed structures, from a basin-hopping search of the registry and the outermost atoms' places, at one orientation of the electrode. Where it found several low ones, they were ranked by three DFT steps each, in a film of 6 cation planes whose middle was held as in the bulk. The whole stack's atoms and its third cell vector were then relaxed in r²SCAN+rVV10, with PET-MAD proposing the steps. Every other method is a single point on that structure. A barrier is the distance from the Fermi level to the film's band edge, extrapolated to its outermost cations along the straight line of the electrostatic potential at its middle's atoms, whose slope is the field. In a polar (001) fluorite that line is fitted with a tail from each face, which falls to 31% a plane, so its field is the one that the middle would have without the faces' distortions. r²SCAN+rVV10's edges are those of a crystal that repeats the film's middle, on a Γ-centred mesh and without spin–orbit coupling. Each other method's edges are those, moved by its difference from r²SCAN+rVV10 in the bulk. r²SCAN+rVV10, PBEsol, LDA and RPBE, whose gaps are too small, are each self-consistent in the whole stack. The values with HSE06's edges keep r²SCAN+rVV10's potential and Fermi level in the stack. Here HSE06 is also self-consistent in the whole stack, electrode included, on a coarser mesh of 2 irreducible k-points. Its difference from r²SCAN+rVV10 on that mesh is added to r²SCAN+rVV10's values on the usual one. A hybrid isn't reliable in metals, so neither HSE06 value is a reference for the other. As a second code, Quantum ESPRESSO 7.5 repeats PBEsol on the same structure and k-points, with PseudoDojo's norm-conserving pseudopotentials at 84 Ry.", "known_errors": "These ideal interfaces miss our marks against measured ones, which are rough, oxidised and full of defects. Our 52 barriers with HSE06's edges are a mean of 0.6 eV (28%) off, counting three that we couldn't calculate as wholly wrong, and their changes between electrodes 0.47 eV (94%), with 71% of signs right. In GaN the Fermi level always came out too near the valence band, by up to 1.2 eV. In our own tests, HSE06 in the whole stack differed from its edges alone by a mean of 0.15 eV, and by up to 0.7 (25%). An electrode twice as thick moved two stacks' barriers by up to 0.07 eV (3%), and Quantum ESPRESSO matched VASP's PBEsol barriers to a mean of 0.01 eV (under 1%). Faces of nearly the same energy can have very different barriers, and the search can miss a lower one. Between HfO₂, Hf₀.₅Zr₀.₅O₂ and ZrO₂ on one electrode, beyond the usual shift between those films, 30% of the barriers differed by over 0.25 eV (14% of their mean), and the worst by 2.5 eV, which can reverse the change on switching. So such a difference may come from the face that was found, and not from the film or electrode.", "numerical_checks": "The relaxation took 5 DFT points, and left a largest force of 0.029 eV/Å. With the faces' tails fitted, r²SCAN+rVV10's voltage across the film, as the top's barrier less the bottom's, is 1.59 V, where a plain line gives 1.18. A single point with spin ended with no moment over 0.05 µB. A finer k-mesh moves PBEsol's barriers by up to 0.012 eV (0.3% of its gap), and the voltage across the film from 1.465 to 1.451 V (by 1%).", "doubts": ["The electrode is strained by up to 5.1%.", "Some of these results are doubtful; see the notes after them."], "the_film's_bulk": {"lattice": "stress-free", "atoms_in_its_cell": 12, "that_cell's_r²SCAN+rVV10_edges_A": [5.245, 5.035, 5.057], "angles_deg": [90.0, 90.0, 90.0], "gaps_eV": {"r²SCAN+rVV10": 4.59, "PBEsol": 4.03, "LDA": 3.97, "RPBE": 4.14, "TASK": 5.33, "HSE06": 5.75}, "the_polar_phase's_r²SCAN+rVV10_polarisation_across_the_film_uC_per_cm2": 54.7, "its_PBEsol_optical_permittivity": 5.22}, "the_electrodes": {"crystal": "fluorite-type CoSi₂", "face": "Co-ended CoSi₂(001)", "r²SCAN+rVV10_bulk_a_b_c_A": [5.307, 5.307, 5.307], "principal_strains_to_fit_the_film_percent": [-1.2, -5.1], "atomic_planes": 7, "atoms_in_its_first_plane": {"Co": 2}}, "outcome_polarised_upwards": "It stays polar, with 125% of the bulk's polarisation across its middle.", "barriers_at_the_bottom_and_top_eV": {"HSE06's edges on r²SCAN+rVV10's line-up": {"for_electrons": [1.85, 3.44], "for_holes": [3.93, 2.34]}, "r²SCAN+rVV10": {"for_electrons": [1.43, 3.02], "for_holes": [3.2, 1.61]}, "PBEsol": {"for_electrons": [1.23, 2.7], "for_holes": [2.83, 1.37]}, "LDA": {"for_electrons": [1.2, 2.65], "for_holes": [2.81, 1.36]}, "RPBE": {"for_electrons": [1.26, 2.76], "for_holes": [2.91, 1.41]}, "HSE06 in the whole stack": {"for_electrons": [1.89, 3.61], "for_holes": [3.9, 2.18]}, "PBEsol in Quantum ESPRESSO": {"for_electrons": [1.23, 2.71], "for_holes": [2.84, 1.35]}}, "upward_field_in_the_film_MV_per_cm": {"r²SCAN+rVV10": 9.1, "PBEsol": 8.4, "LDA": 8.3, "RPBE": 8.6, "HSE06 in the whole stack": 9.9, "PBEsol in Quantum ESPRESSO": 8.5}, "barriers_on_the_coarser_mesh_eV": {"r²SCAN+rVV10": {"for_electrons": [1.54, 3.26], "for_holes": [3.09, 1.37]}, "HSE06": {"for_electrons": [1.99, 3.85], "for_holes": [3.8, 1.94]}}, "notes_on_the_results": {"doubts": ["The coarser k-mesh moves r²SCAN+rVV10's barriers by up to 0.24 eV (5% of its gap), so HSE06's difference from it there may not carry over to the usual one."]}, "run_times": ["search for an interface's structure with the learned potential PET-MAD, 2 runs (44 atoms): 217 to 371 s each on 32 vCPUs (AMD EPYC).", "first relaxation of a capacitor with the learned potential PET-MAD, 7 runs (56 to 68 atoms): 15 to 19 s each on 8 vCPUs (AMD EPYC, Intel Xeon).", "PBEsol single points of a capacitor, and of a crystal that repeats its film's middle, in Quantum ESPRESSO (68 atoms): 1,155 s on 32 vCPUs (AMD EPYC)."]}